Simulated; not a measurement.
{"material": "I4₁/amd HfSiO₄(110) on P4₂/mnm FeF₂(101)", "family": "junctions of semiconductors and insulators", "design": {"substrate": "FeF2", "film": "HfSiO4", "fit": 1}, "method": "One abrupt interface between two stoichiometric slabs in vacuum, at 0 K, with the film strained to the substrate. Indices are on the axes of each space group's standard setting. Each crystal was relaxed beforehand in r²SCAN+rVV10 in VASP. The learned potential PET-MAD ranked its faces and endings, and with D3 chose the arrangement, and but for magnetic metals and some other magnets set the film's thinning and inner displacements and each slab's far face, which DFT holds as they are. r²SCAN+rVV10 in our DFT code (PAW, 480 eV, dipole correction) relaxed up to 6 Å on each side of the interface, and the same atoms of each slab alone, for up to three pairs of endings. The values are those of the pair with the highest work of separation less the cost of its two cuts, which is the potential's less what the bare slabs gain in DFT. Band edges are those of the unstrained bulk crystals in HSE06, plus any spin–orbit shift from r²SCAN in VASP, lined up by the atoms' potentials in each slab's middle, and followed to the interface along any field there.", "check_against_measurements": {"summary": "The valence offsets were compared with published measurements on 103 pairs, whatever face was measured, and the conduction offsets on 40, many of them derived from measured gaps. They were 0.91 and 0.93 eV off (root mean square). Half of the valence offsets were within 0.38 eV, but 19 missed by over 1 eV, and the worst by 3.9 eV. Sorted afterwards, those with a face that is said to be made neutral by a partly filled plane, or with a warning of a field, did no better than predicting no change, and those with a gap of over 6 eV were about 1.2 eV off. The work and the dipole are unchecked. About a fifth of the library was added after this comparison: most of its magnets, ordered alloys and semimetals, every crystal of over 24 atoms, and those with Pr, Nd or a noble gas.", "properties": {"valence offset": {"bar": "missed, with a mean error in a change of 0.92 eV, against a bar of 0.35 and 1.76 for predicting no change", "least_change_taken_as_resolved": "0.95 eV"}, "conduction offset": {"bar": "missed, with a mean error in a change of 0.70 eV, against a bar of 0.35 and 1.42 for predicting no change", "least_change_taken_as_resolved": "0.95 eV"}}}, "warnings": ["HSE06 can miss a magnet's gap by over 1 eV. It makes those of iron(III)'s and chromium(III)'s oxides too wide, and those of manganese(II)'s compounds too narrow.", "Nothing tests how far the two crystals would react in time, or whether this interface could be grown. Other faces, endings or oxygen contents can give very different values."], "caution": "Some of these results are doubtful; see the notes after them.", "substrate": {"formula": "FeF2", "space_group": "P4_2/mnm", "lattice_lengths_A": [4.618, 4.618, 3.331], "face": "(101)", "cells_in_the_ending": 1, "outer_planes_before_relaxing": "F₂, Fe₂ at 0.8 Å, F₂ at 1.6 Å, F₂ at 2.7 Å", "on_the_relaxed_bare_face": "each element's outermost atom lies at a depth of 0.0 Å for F and 0.8 Å for Fe", "space_group_note": "The group is that without the spins. The cell was relaxed in a magnetic order of lower symmetry.", "hse06_gap_eV": 3.71, "r2scan_rvv10_gap_without_spin_orbit_coupling_eV": 1.29, "spin_orbit_coupling_included": false, "bare_ionisation_energy_eV": 5.98, "bare_electron_affinity_eV": 2.27}, "film": {"formula": "HfSiO4", "space_group": "I4_1/amd", "lattice_lengths_A": [6.557, 6.557, 5.963], "face": "(110)", "cells_in_the_ending": 1, "outer_planes_before_relaxing": "O₂, HfSi at 0.9 Å, O₂ at 1.7 Å, O₂ at 2.3 Å", "on_the_relaxed_bare_face": "each element's outermost atom lies at a depth of 0.0 Å for O, 0.8 Å for Si and 1.1 Å for Hf", "note": "The lattice lengths are the unstrained crystal's, and the bare levels the strained film's.", "hse06_gap_eV": 7.29, "r2scan_rvv10_gap_without_spin_orbit_coupling_eV": 6.06, "spin_orbit_coupling_included": true, "bare_ionisation_energy_eV": 9.61, "bare_electron_affinity_eV": 2.32}, "fit": "2 cells of HfSiO₄(110) on 2 of FeF₂(101), with [001] along [10-1], in 52.6 Å² and 204 atoms; the film is strained by −0.4% and −4.5% in the plane and +2.6% along its normal", "values": {"valence_offset_eV": -2.42, "conduction_offset_eV": 1.16, "work_of_separation_J_per_m2": 1.4, "shortest_distance_across_A": 1.94, "interface_dipole_eV": 1.21, "alignment": "straddling (type I), with the lower conduction edge in FeF₂ and the higher valence edge in FeF₂"}, "standard_errors": {}, "definitions": {"valence_offset_eV": "The film's valence edge less the substrate's.", "conduction_offset_eV": "The film's conduction edge less the substrate's.", "work_of_separation_J_per_m2": "The energy to part the interface into two relaxed slabs, with the film still strained.", "shortest_distance_across_A": "The shortest distance between an atom of the substrate and one of the film.", "interface_dipole_eV": "How far joining raises the film's levels against the substrate's, from where a common vacuum level puts them."}, "search": ["the learned potential PET-MAD, with D3's dispersion, relaxed 32 placings, and has a work of separation of 1.58 J/m² for this one", "FeF₂ ends, before relaxing and in one cell of its face, in F₂, Fe₂ at 0.8 Å, F₂ at 1.6 Å, F₂ at 2.7 Å", "HfSiO₄ ends, before relaxing and in one cell of its face, in O₂, HfSi at 0.9 Å, O₂ at 1.7 Å, O₂ at 2.3 Å", "the potential has no spin, and was given Zn in place of Fe"], "other_endings": [], "bonding": "shortest distance across 1.94 Å (O–Fe, the film's atom first); contacts within 1.17 times their covalent radii and 0.7 Å of both atoms' shortest: O–Fe 7.6 per nm² at 1.94–2.04 Å, Hf–F 7.6 per nm² at 2.05–2.16 Å", "magnetism": ["bulk FeF₂ is antiferromagnetic, with 3.7 µB on Fe, which came lowest from 7 collinear starts in VASP's r²SCAN before it was relaxed; longer and non-collinear orders weren't tried, and the real crystal's may differ", "in our DFT code's spheres, which differ from VASP's, its magnetic atoms nearest the interface have 3.3 to 3.4 µB on Fe, against 3.3 µB on Fe at the bare face; inside the slab they have 3.4 µB on Fe", "FeF₂'s cells are counted as magnetic ones, and its slab's moments needn't cancel", "with spins started as in the bulk, the joined cell has 0.0 µB, and its parts 0.0"], "moments_of_the_structures_atoms_bohr_magnetons": [0.01, -0.01, 3.32, -3.32, -0.01, 0.01, -0.03, 0.03, 3.39, -3.39, -0.02, 0.02, -0.01, 0.01, 3.38, -3.38, -0.0, 0.0, -0.0, 0.0, 3.38, -3.38, -0.0, 0.0, -0.0, 0.0, 3.38, -3.38, -0.0, 0.0, -0.0, 0.0, 3.38, -3.38, -0.0, 0.0, -0.01, 0.0, 3.38, -3.38, -0.01, 0.01, -0.01, 0.0, 3.38, -3.38, -0.01, 0.02, -0.05, 0.02, 3.41, -3.34, 0.05, 0.01, 0.01, -0.01, 3.32, -3.32, -0.01, 0.01, -0.03, 0.03, 3.39, -3.39, -0.02, 0.02, -0.01, 0.01, 3.38, -3.38, -0.0, 0.0, -0.0, 0.0, 3.38, -3.38, -0.0, 0.0, -0.0, 0.0, 3.38, -3.38, -0.0, 0.0, -0.0, 0.0, 3.38, -3.38, -0.0, 0.0, -0.0, 0.01, 3.38, -3.38, -0.01, 0.0, -0.01, 0.01, 3.39, -3.39, -0.02, -0.01, -0.02, 0.03, 3.3, -3.29, -0.0, -0.03, 0.0, -0.0, -0.0, -0.0, 0.0, -0.0, 0.0, -0.0, 0.0, 0.0, -0.0, -0.0, -0.0, -0.0, 0.0, 0.0, -0.0, 0.0, -0.0, 0.0, -0.0, 0.0, 0.0, 0.0, -0.0, 0.0, -0.0, -0.0, 0.0, 0.0, 0.0, 0.0, 0.0, 0.0, -0.0, 0.0, 0.0, 0.0, 0.0, -0.0, 0.0, -0.0, 0.0, -0.0, 0.0, 0.0, 0.03, -0.05, -0.0, 0.0, 0.0, -0.0, -0.0, 0.0, 0.0, 0.0, -0.0, 0.0, -0.0, -0.0, -0.0, 0.0, -0.0, 0.0, -0.0, 0.0, 0.0, -0.0, -0.0, 0.0, -0.0, -0.0, 0.0, 0.0, 0.0, -0.0, -0.0, 0.0, 0.0, -0.0, 0.0, 0.0, 0.0, -0.0, 0.0, -0.0, -0.0, 0.0, -0.0, 0.0, -0.0, 0.0, 0.0, -0.0, -0.04, 0.04], "structure": {"cell_A": [[0.0, 5.694, 0.0], [-9.237, 0.0, 0.0], [0.0, 0.0, 56.0]], "symbols": "F F Fe Fe F F F F Fe Fe F F F F Fe Fe F F F F Fe Fe F F F F Fe Fe F F F F Fe Fe F F F F Fe Fe F F F F Fe Fe F F F F Fe Fe F F F F Fe Fe F F F F Fe Fe F F F F Fe Fe F F F F Fe Fe F F F F Fe Fe F F F F Fe Fe F F F F Fe Fe F F F F Fe Fe F F F F Fe Fe F F O O Hf Si O O O O Hf Si O O O O Hf Si O O O O Hf Si O O O O Hf Si O O O O Hf Si O O O O Hf Si O O O O Hf Si O O O O Hf Si O O O O Hf Si O O O O Hf Si O O O O Hf Si O O O O Hf Si O O O O Hf Si O O O O Hf Si O O O O Hf Si O O", "substrate_atoms": 108, "positions_from_the_learned_potential_A": [[-3.26, 2.62, 6.86], [-3.68, 5.47, 6.86], [-4.47, 3.9, 7.66], [-2.46, 1.06, 7.66], [-1.38, 5.05, 8.35], [-0.93, 2.2, 8.34], [-3.22, 0.87, 9.5], [-3.7, 3.71, 9.5], [-4.66, 2.07, 10.21], [-2.27, 4.92, 10.2], [-1.4, 3.28, 11.01], [-0.91, 0.43, 11.01], [-3.23, 4.87, 12.02], [-3.7, 2.02, 12.02], [-4.62, 0.3, 12.83], [-2.31, 3.15, 12.83], [-1.39, 1.43, 13.65], [-0.92, 4.28, 13.65], [-3.23, 2.92, 14.72], [-3.7, 0.07, 14.72], [-4.62, 4.05, 15.54], [-2.31, 1.2, 15.54], [-1.39, 5.18, 16.35], [-0.92, 2.33, 16.35], [-3.23, 0.97, 17.42], [-3.7, 3.82, 17.42], [-4.62, 2.1, 18.24], [-2.31, 4.95, 18.24], [-1.39, 3.23, 19.05], [-0.92, 0.38, 19.05], [-3.23, 4.72, 20.12], [-3.7, 1.87, 20.12], [-4.62, 0.15, 20.94], [-2.31, 3.0, 20.94], [-1.39, 1.28, 21.75], [-0.92, 4.13, 21.75], [-3.23, 2.77, 22.83], [-3.7, 5.61, 22.83], [-4.62, 3.9, 23.64], [-2.31, 1.05, 23.64], [-1.39, 5.02, 24.45], [-0.92, 2.18, 24.45], [-3.27, 0.87, 25.42], [-3.71, 3.68, 25.47], [-4.64, 2.04, 26.31], [-2.37, 4.97, 26.23], [-1.32, 3.42, 27.09], [-1.02, 0.57, 27.08], [-3.36, 4.8, 27.97], [-3.54, 1.82, 28.03], [-4.41, 0.29, 29.23], [-2.35, 3.18, 28.77], [-8.23, 0.9, 30.3], [-1.1, 4.86, 29.69], [-7.87, 2.62, 6.86], [-8.3, 5.47, 6.86], [-9.09, 3.9, 7.66], [-7.08, 1.06, 7.66], [-6.0, 5.05, 8.35], [-5.55, 2.2, 8.34], [-7.84, 0.87, 9.5], [-8.32, 3.71, 9.5], [-0.04, 2.07, 10.21], [-6.89, 4.92, 10.2], [-6.02, 3.28, 11.01], [-5.53, 0.43, 11.01], [-7.85, 4.87, 12.02], [-8.32, 2.02, 12.02], [-0.0, 0.3, 12.83], [-6.93, 3.15, 12.83], [-6.01, 1.43, 13.65], [-5.54, 4.28, 13.65], [-7.85, 2.92, 14.72], [-8.32, 0.07, 14.72], [-0.0, 4.05, 15.54], [-6.93, 1.2, 15.54], [-6.01, 5.18, 16.35], [-5.54, 2.33, 16.35], [-7.85, 0.97, 17.42], [-8.32, 3.82, 17.42], [-0.0, 2.1, 18.24], [-6.93, 4.95, 18.24], [-6.01, 3.23, 19.05], [-5.54, 0.38, 19.05], [-7.85, 4.72, 20.12], [-8.32, 1.87, 20.12], [-0.0, 0.15, 20.94], [-6.93, 3.0, 20.94], [-6.01, 1.28, 21.75], [-5.54, 4.13, 21.75], [-7.85, 2.77, 22.83], [-8.32, 5.61, 22.83], [-0.0, 3.9, 23.64], [-6.93, 1.05, 23.64], [-6.01, 5.02, 24.45], [-5.54, 2.18, 24.45], [-7.84, 0.9, 25.46], [-8.27, 3.76, 25.45], [-0.01, 2.15, 26.18], [-6.85, 5.0, 26.25], [-5.93, 3.36, 27.14], [-5.6, 0.51, 27.23], [-7.88, 4.81, 27.99], [-8.33, 2.01, 27.94], [-9.19, 0.37, 28.73], [-7.01, 3.17, 28.77], [-5.6, 2.01, 29.71], [-3.65, 3.77, 30.25], [-0.39, 4.51, 49.14], [-3.75, 4.2, 49.13], [-9.0, 2.93, 48.03], [-9.0, 0.08, 48.34], [-8.04, 4.84, 47.36], [-5.35, 3.87, 47.37], [-7.58, 2.53, 46.6], [-5.8, 0.48, 46.6], [-6.69, 4.35, 45.79], [-2.07, 4.35, 45.74], [-5.82, 2.54, 44.88], [-7.55, 0.48, 44.88], [-5.25, 4.76, 44.27], [-8.13, 3.95, 44.27], [-9.0, 0.08, 43.38], [-9.0, 2.93, 43.39], [-3.55, 4.75, 42.49], [-0.6, 3.96, 42.49], [-7.53, 5.39, 41.9], [-5.86, 3.32, 41.9], [-2.07, 4.35, 41.01], [-6.69, 4.35, 41.0], [-5.83, 5.38, 40.12], [-7.54, 3.33, 40.11], [-0.62, 4.75, 39.51], [-3.52, 3.96, 39.51], [-9.0, 2.93, 38.62], [-9.0, 0.08, 38.63], [-8.17, 4.75, 37.73], [-5.22, 3.96, 37.73], [-7.53, 2.54, 37.14], [-5.86, 0.47, 37.14], [-6.69, 4.35, 36.25], [-2.07, 4.35, 36.24], [-5.83, 2.53, 35.37], [-7.57, 0.49, 35.38], [-5.27, 4.75, 34.73], [-8.16, 3.95, 34.76], [-8.99, 0.08, 33.82], [-9.0, 2.94, 33.85], [-3.48, 4.75, 33.06], [-0.59, 3.97, 32.93], [-7.44, 5.35, 32.45], [-5.73, 3.32, 32.3], [-6.68, 1.51, 31.51], [-6.62, 4.38, 31.46], [-5.85, 5.45, 30.55], [-7.53, 3.34, 30.62], [-5.01, 1.66, 49.14], [-8.37, 1.35, 49.13], [-4.38, 0.08, 48.03], [-4.38, 2.93, 48.34], [-3.42, 1.99, 47.36], [-0.73, 1.02, 47.37], [-2.96, 5.38, 46.6], [-1.18, 3.33, 46.6], [-2.07, 1.51, 45.79], [-6.69, 1.51, 45.74], [-1.21, 5.38, 44.88], [-2.94, 3.32, 44.88], [-0.63, 1.91, 44.27], [-3.52, 1.1, 44.27], [-4.38, 2.93, 43.38], [-4.38, 0.08, 43.39], [-8.17, 1.9, 42.49], [-5.22, 1.12, 42.49], [-2.91, 2.54, 41.9], [-1.24, 0.47, 41.9], [-6.69, 1.51, 41.01], [-2.07, 1.51, 41.0], [-1.21, 2.54, 40.12], [-2.93, 0.48, 40.11], [-5.24, 1.9, 39.51], [-8.14, 1.11, 39.51], [-4.38, 0.08, 38.62], [-4.38, 2.93, 38.63], [-3.55, 1.9, 37.73], [-0.6, 1.12, 37.73], [-2.91, 5.39, 37.14], [-1.24, 3.32, 37.14], [-2.07, 1.51, 36.25], [-6.69, 1.51, 36.24], [-1.21, 5.37, 35.35], [-2.95, 3.33, 35.39], [-0.66, 1.9, 34.7], [-3.54, 1.1, 34.79], [-4.36, 2.92, 33.87], [-4.38, 0.08, 33.89], [-8.1, 1.91, 33.01], [-5.21, 1.12, 32.98], [-2.84, 2.52, 32.47], [-1.15, 0.49, 32.23], [-2.13, 4.37, 31.52], [-2.13, 1.51, 31.43], [-1.42, 2.56, 30.42], [-3.09, 0.46, 30.71]], "relaxed_positions_A": [[-3.26, 2.62, 6.86], [-3.68, 5.47, 6.86], [-4.47, 3.9, 7.66], [-2.46, 1.06, 7.66], [-1.38, 5.05, 8.35], [-0.93, 2.2, 8.34], [-3.22, 0.87, 9.5], [-3.7, 3.71, 9.5], [-4.66, 2.07, 10.21], [-2.27, 4.92, 10.2], [-1.4, 3.28, 11.01], [-0.91, 0.43, 11.01], [-3.23, 4.87, 12.02], [-3.7, 2.02, 12.02], [-4.62, 0.3, 12.83], [-2.31, 3.15, 12.83], [-1.39, 1.43, 13.65], [-0.92, 4.28, 13.65], [-3.23, 2.92, 14.72], [-3.7, 0.07, 14.72], [-4.62, 4.05, 15.54], [-2.31, 1.2, 15.54], [-1.39, 5.18, 16.35], [-0.92, 2.33, 16.35], [-3.23, 0.97, 17.42], [-3.7, 3.82, 17.42], [-4.62, 2.1, 18.24], [-2.31, 4.95, 18.24], [-1.39, 3.23, 19.05], [-0.92, 0.38, 19.05], [-3.23, 4.72, 20.12], [-3.7, 1.87, 20.12], [-4.62, 0.15, 20.94], [-2.31, 3.0, 20.94], [-1.39, 1.28, 21.75], [-0.92, 4.13, 21.75], [-3.23, 2.77, 22.83], [-3.7, 5.61, 22.83], [-4.62, 3.9, 23.64], [-2.31, 1.05, 23.64], [-1.39, 5.02, 24.45], [-0.92, 2.18, 24.45], [-3.32, 0.84, 25.45], [-3.68, 3.66, 25.49], [-4.62, 1.99, 26.37], [-2.37, 4.91, 26.28], [-1.32, 3.28, 27.08], [-1.07, 0.47, 27.12], [-3.34, 4.7, 28.06], [-3.53, 1.71, 28.11], [-4.47, 0.22, 29.31], [-2.32, 3.15, 28.88], [-8.23, 0.88, 30.42], [-1.1, 4.79, 29.77], [-7.87, 2.62, 6.86], [-8.3, 5.47, 6.86], [-9.09, 3.9, 7.66], [-7.08, 1.06, 7.66], [-6.0, 5.05, 8.35], [-5.55, 2.2, 8.34], [-7.84, 0.87, 9.5], [-8.32, 3.71, 9.5], [-0.04, 2.07, 10.21], [-6.89, 4.92, 10.2], [-6.02, 3.28, 11.01], [-5.53, 0.43, 11.01], [-7.85, 4.87, 12.02], [-8.32, 2.02, 12.02], [0.0, 0.3, 12.83], [-6.93, 3.15, 12.83], [-6.01, 1.43, 13.65], [-5.54, 4.28, 13.65], [-7.85, 2.92, 14.72], [-8.32, 0.07, 14.72], [0.0, 4.05, 15.54], [-6.93, 1.2, 15.54], [-6.01, 5.18, 16.35], [-5.54, 2.33, 16.35], [-7.85, 0.97, 17.42], [-8.32, 3.82, 17.42], [0.0, 2.1, 18.24], [-6.93, 4.95, 18.24], [-6.01, 3.23, 19.05], [-5.54, 0.38, 19.05], [-7.85, 4.72, 20.12], [-8.32, 1.87, 20.12], [0.0, 0.15, 20.94], [-6.93, 3.0, 20.94], [-6.01, 1.28, 21.75], [-5.54, 4.13, 21.75], [-7.85, 2.77, 22.83], [-8.32, 5.61, 22.83], [0.0, 3.9, 23.64], [-6.93, 1.05, 23.64], [-6.01, 5.02, 24.45], [-5.54, 2.18, 24.45], [-7.88, 0.89, 25.49], [-8.22, 3.75, 25.48], [0.02, 2.1, 26.27], [-6.89, 4.97, 26.35], [-5.89, 3.29, 27.19], [-5.61, 0.4, 27.32], [-8.03, 4.85, 28.06], [-8.23, 2.03, 28.04], [-9.31, 0.53, 28.88], [-6.93, 3.32, 28.88], [-5.6, 1.98, 29.82], [-3.69, 3.71, 30.37], [-0.39, 4.49, 49.22], [-3.75, 4.18, 49.21], [-9.0, 2.91, 48.11], [-9.0, 0.06, 48.42], [-8.04, 4.82, 47.44], [-5.35, 3.85, 47.45], [-7.58, 2.51, 46.68], [-5.8, 0.46, 46.68], [-6.69, 4.33, 45.87], [-2.07, 4.33, 45.82], [-5.83, 2.52, 44.96], [-7.56, 0.46, 44.96], [-5.25, 4.74, 44.35], [-8.14, 3.93, 44.35], [-9.0, 0.06, 43.46], [-9.0, 2.91, 43.47], [-3.55, 4.72, 42.57], [-0.6, 3.94, 42.57], [-7.53, 5.37, 41.98], [-5.86, 3.3, 41.98], [-2.08, 4.33, 41.09], [-6.69, 4.33, 41.08], [-5.84, 5.36, 40.2], [-7.55, 3.3, 40.2], [-0.62, 4.73, 39.59], [-3.53, 3.94, 39.59], [-9.0, 2.91, 38.7], [-9.0, 0.06, 38.71], [-8.17, 4.72, 37.81], [-5.22, 3.94, 37.81], [-7.53, 2.52, 37.22], [-5.86, 0.45, 37.22], [-6.69, 4.33, 36.33], [-2.07, 4.33, 36.32], [-5.83, 2.51, 35.44], [-7.57, 0.47, 35.45], [-5.27, 4.73, 34.81], [-8.17, 3.93, 34.84], [-9.0, 0.07, 33.92], [-9.01, 2.92, 33.93], [-3.47, 4.72, 33.14], [-0.59, 3.94, 33.01], [-7.45, 5.35, 32.56], [-5.74, 3.31, 32.4], [-6.68, 1.5, 31.61], [-6.64, 4.36, 31.58], [-5.87, 5.42, 30.65], [-7.55, 3.33, 30.72], [-5.01, 1.64, 49.22], [-8.37, 1.33, 49.21], [-4.38, 0.06, 48.11], [-4.38, 2.91, 48.42], [-3.42, 1.97, 47.44], [-0.74, 1.0, 47.45], [-2.97, 5.36, 46.68], [-1.19, 3.31, 46.68], [-2.08, 1.49, 45.87], [-6.69, 1.49, 45.82], [-1.21, 5.36, 44.96], [-2.94, 3.3, 44.96], [-0.63, 1.89, 44.35], [-3.52, 1.08, 44.35], [-4.38, 2.91, 43.46], [-4.39, 0.06, 43.47], [-8.17, 1.88, 42.57], [-5.22, 1.1, 42.57], [-2.91, 2.52, 41.98], [-1.24, 0.45, 41.98], [-6.69, 1.49, 41.09], [-2.07, 1.49, 41.08], [-1.22, 2.52, 40.2], [-2.93, 0.46, 40.2], [-5.24, 1.88, 39.59], [-8.15, 1.09, 39.59], [-4.38, 0.06, 38.7], [-4.39, 2.91, 38.71], [-3.55, 1.88, 37.81], [-0.6, 1.1, 37.81], [-2.91, 5.37, 37.22], [-1.24, 3.3, 37.22], [-2.08, 1.49, 36.33], [-6.69, 1.49, 36.32], [-1.22, 5.35, 35.43], [-2.95, 3.3, 35.47], [-0.66, 1.88, 34.78], [-3.54, 1.08, 34.86], [-4.36, 2.9, 33.96], [-4.38, 0.06, 33.96], [-8.11, 1.89, 33.09], [-5.2, 1.09, 33.05], [-2.84, 2.49, 32.54], [-1.14, 0.45, 32.32], [-2.13, 4.33, 31.61], [-2.13, 1.46, 31.52], [-1.4, 2.46, 30.48], [-3.08, 0.39, 30.8]], "largest_force_eV_per_A": 0.061}, "notes_on_the_results": {"warnings": ["In the slab of HfSiO₄, the elements' potentials have shifted from the bulk's by amounts that differ by 0.28 eV, and their mean places its edges.", "FeF₂'s d shells can be filled in several ways of nearly equal energy, and no lower one was sought, in the bulk or in a slab. Its gap and the work are less sure for that.", "The joined cell has rearranged, moving an atom of F in FeF₂ by 2.5 Å, and another search could end elsewhere.", "The crystals have begun to react or mix, and the values include that. These atoms have lost at least half of their shortest bonds to their own crystal, and are bonded to the other: 2 F of FeF₂ (from Fe to Hf)."]}, "run_times": ["structure search with the learned potential PET-MAD and D3 (204 atoms): 742 s on 16 vCPUs (AMD EPYC).", "r²SCAN+rVV10 potentials and edges of a bulk crystal in our DFT code, 2 runs (6 to 12 atoms): 6 to 7 s each on 16 vCPUs (AMD EPYC).", "HSE06 band edges of a bulk crystal in our DFT code, 2 runs (6 to 12 atoms): 11 to 29 s each on 16 vCPUs (AMD EPYC, Intel Xeon).", "r²SCAN+rVV10 relaxation of a slab in our DFT code, 4 runs (96 to 204 atoms): 72 to 3,649 s each on 16 vCPUs (AMD EPYC, Intel Xeon).", "r²SCAN+rVV10 single point of a slab in our DFT code, 3 runs (96 to 204 atoms): 98 to 824 s each on 16 vCPUs (AMD EPYC, Intel Xeon)."]}